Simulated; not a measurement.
{"property": "energy of slip along a plane", "host": "TiAl", "host_structure": "L1₀", "slip": "slip by 1/2[1 -1 0] on (1 1 1)", "series": ["The slip by 1/2[1 -1 0] on (1 1 1) in L1₀ crystals", "Slip in L1₀ TiAl"], "definition": "It's the generalised stacking-fault energy: the excess over the perfect crystal, for each unit of area, as the crystal above a plane slips on that below. Its highest value is the unstable fault energy, and isn't a dislocation's Peierls barrier. On the straight path the atoms and the cell relax only along the normal. Its second half mirrors its first. On the free path they also relax sideways, at right angles to the vector. No atom relaxes along the vector, and the plane keeps its smallest cell, so a lower route may exist.", "method": "r²SCAN, with plane waves and PAW, in a leaning periodic cell of 20 atoms with no vacuum, and one slip plane in its 23 Å. The learned potential PET-MAD mapped 121 shifts, up to 1.0 Å to either side of the straight path. Its lowest route gave the free path's starts. The plane waves faded out smoothly about a cutoff of 360 eV, with Gaussian smearing of 0.2 eV, and energies are taken to zero width. It was relaxed on 12×7×1 k-points, and its energy is on 20×11×2 (generalised). The DFT code's search for lower electronic states ran on each final structure, and included magnetic ones. PBEsol, RPBE and LDA repeated the highest points as single points on r²SCAN's structures, at 330, 330 and 330 eV. The structures were scaled by 0.994 for PBEsol, 1.012 for RPBE and 0.984 for LDA, which brings the pure host to that functional's own volume. There is no spin–orbit coupling, and no vibration or temperature. Neighbours are listed out to 3.43 Å, or to 1.22 times the nearest one's distance if that is more.", "known_errors": "The energy of slip hasn't been checked against measurements. Cells half as long again moved six curves' tops by 0.3% on average. A search on a wider grid, with about four times the points, found no lower unbroken path for any of 20 curves drawn at random.", "geometry_r2SCAN": {"vector_in_the_printed_cells_ang": [-2.812, 0.0, 0.0], "its_length_ang": 2.812, "gap_between_the_atomic_planes_ang": 2.312}, "straight_path": {"highest_energy_mJ_per_m2": {"r2SCAN": 990, "PBEsol": 921, "RPBE": 843, "LDA": 954}, "agreement": "The methods agree on the sign. They span 147, or 16% of their mean size.", "its_share_of_the_vector": 0.5, "steepest_slope_r2SCAN_GPa": 11.86, "curve_r2SCAN": {"share_of_the_vector": [0.1, 0.2, 0.3, 0.4, 0.5], "energy_mJ_per_m2": [114, 400, 718, 922, 990], "restoring_stress_GPa": [7.72, 11.59, 9.66, 4.81, 0.0], "expansion_along_the_normal_ang": [0.02, 0.09, 0.16, 0.23, 0.25], "shortest_distance_across_the_plane_ang": ["Al–Ti 2.74", "Al–Ti 2.70", "Ti–Al 2.71", "Ti–Al 2.72", "Ti–Al 2.73"]}, "at_the_highest_point_r2SCAN": {"on_the_coarser_mesh_mJ_per_m2": 982, "nearest_inequivalent_atoms": [{"element": "Ti", "height_ang": -3.57, "neighbours_ang": "1 Ti at 2.806, 2 Ti at 2.812, 2 Al at 2.814, 1 Ti at 2.832, 6 Al at 2.842", "bader_charge_e": 0.75}, {"element": "Al", "height_ang": -3.55, "neighbours_ang": "1 Al at 2.770, 2 Al at 2.812, 1 Al at 2.823, 4 Ti at 2.843, 4 Ti at 2.849", "bader_charge_e": -0.72}, {"element": "Al", "height_ang": -1.29, "neighbours_ang": "1 Ti at 2.731, 1 Al at 2.770, 2 Al at 2.812, 2 Ti at 2.814, 4 Ti at 2.843, 2 Al at 3.398", "bader_charge_e": -0.82}, {"element": "Ti", "height_ang": -1.24, "neighbours_ang": "1 Al at 2.731, 2 Ti at 2.812, 1 Ti at 2.832, 4 Al at 2.843, 2 Al at 2.848, 2 Ti at 3.307", "bader_charge_e": 0.79}, {"element": "Ti", "height_ang": 1.29, "neighbours_ang": "1 Al at 2.731, 2 Ti at 2.812, 1 Ti at 2.832, 4 Al at 2.843, 2 Al at 2.848, 2 Ti at 3.307", "bader_charge_e": 0.79}, {"element": "Al", "height_ang": 1.35, "neighbours_ang": "1 Ti at 2.731, 1 Al at 2.770, 2 Al at 2.812, 2 Ti at 2.814, 4 Ti at 2.843, 2 Al at 3.398", "bader_charge_e": -0.82}], "cell_ang": [[2.812, 0.0, 0.0], [0.0, 4.941, 0.0], [-1.406, -1.185, 23.37]], "atoms_ang": ["Ti 0.000 3.340 1.033", "Al 1.406 0.870 1.032", "Ti 0.000 1.739 3.344", "Al 1.406 4.210 3.344", "Ti 0.000 0.139 5.655", "Al 1.406 2.609 5.652", "Ti 0.000 3.479 7.961", "Al 1.406 1.008 7.977", "Ti 0.000 1.878 10.297", "Al 1.406 4.349 10.238", "Ti 1.406 0.277 12.826", "Al 0.000 2.748 12.885", "Ti 1.406 3.618 15.162", "Al 0.000 1.147 15.146", "Ti 1.406 2.017 17.467", "Al 0.000 -0.454 17.471", "Ti 1.406 0.416 19.779", "Al 0.000 2.886 19.779", "Ti 1.406 3.756 22.090", "Al 0.000 1.286 22.091"]}}, "free_path": {"highest_energy_mJ_per_m2": {"r2SCAN": 588, "PBEsol": 519, "RPBE": 493, "LDA": 538}, "agreement": "The methods agree on the sign. They span 95, or 18% of their mean size.", "its_share_of_the_vector": 0.32, "curve_r2SCAN": {"share_of_the_vector": [0.1, 0.2, 0.3, 0.32, 0.4, 0.5, 0.6, 0.7, 0.8, 0.9], "energy_mJ_per_m2": [111, 363, 575, 588, 504, 392, 504, 575, 363, 111], "restoring_stress_GPa": [7.31, 9.26, 3.74, 0.89, -6.08, 0.0, 6.08, -3.74, -9.26, -7.31], "expansion_along_the_normal_ang": [0.02, 0.06, 0.06, 0.05, -0.01, -0.03, -0.01, 0.06, 0.06, 0.02], "move_to_the_side_ang": [-0.04, -0.2, -0.48, -0.58, -0.88, -0.98, -0.88, -0.48, -0.2, -0.04], "shortest_distance_across_the_plane_ang": ["Ti–Al 2.75", "Al–Ti 2.74", "Al–Al 2.78", "Al–Al 2.75", "Ti–Ti 2.68", "Ti–Ti 2.76", "Ti–Ti 2.68", "Al–Al 2.78", "Al–Ti 2.74", "Ti–Al 2.75"]}, "at_the_highest_point_r2SCAN": {"on_the_coarser_mesh_mJ_per_m2": 579, "nearest_inequivalent_atoms": [{"element": "Al", "height_ang": 1.16, "neighbours_ang": "1 Al at 2.752, 2 Ti at 2.801, 3 Al at 2.811, 1 Ti at 2.832, 2 Ti at 2.840, 2 Ti at 2.885, 1 Al at 3.228", "bader_charge_e": -0.77}, {"element": "Ti", "height_ang": 1.2, "neighbours_ang": "1 Ti at 2.770, 1 Ti at 2.793, 2 Al at 2.801, 2 Ti at 2.812, 2 Al at 2.825, 1 Al at 2.832, 2 Al at 2.885, 1 Ti at 3.244", "bader_charge_e": 0.73}, {"element": "Ti", "height_ang": 3.47, "neighbours_ang": "1 Ti at 2.793, 3 Ti at 2.812, 2 Al at 2.835, 2 Al at 2.840, 2 Al at 2.850, 2 Al at 2.857", "bader_charge_e": 0.75}, {"element": "Al", "height_ang": 3.49, "neighbours_ang": "1 Al at 2.796, 3 Al at 2.811, 2 Ti at 2.825, 4 Ti at 2.834, 2 Ti at 2.850", "bader_charge_e": -0.72}], "cell_ang": [[2.812, 0.0, 0.0], [0.0, 4.941, 0.0], [-0.9, -0.603, 23.171]], "atoms_ang": ["Ti 0.000 3.328 1.136", "Al 1.406 0.856 1.132", "Ti 0.000 1.720 3.442", "Al 1.406 4.194 3.446", "Ti 0.000 0.123 5.756", "Al 1.406 2.597 5.757", "Ti 0.000 3.481 8.081", "Al 1.406 1.002 8.053", "Ti 0.000 1.853 10.350", "Al 1.406 4.372 10.382", "Ti 1.912 0.860 12.774", "Al 0.506 3.282 12.743", "Ti 1.912 4.173 15.043", "Al 0.506 1.711 15.072", "Ti 1.912 2.590 17.369", "Al 0.506 0.116 17.368", "Ti 1.912 0.993 19.682", "Al 0.506 3.460 19.678", "Ti 1.912 4.326 21.989", "Al 0.506 1.857 21.993"]}}, "perfect_crystal_r2SCAN": {"space_group": "P4/mmm (123)", "unstrained_cell_to_which_the_indices_refer": {"a_ang": 3.977, "b_ang": 3.977, "c_ang": 4.062, "alpha": 90.0, "beta": 90.0, "gamma": 90.0}, "bulk_modulus_at_fixed_shape_and_sites_GPa": 121, "atoms": [{"element": "Ti", "neighbours_ang": "4 Ti at 2.812, 8 Al at 2.843", "bader_charge_e": 0.76}, {"element": "Al", "neighbours_ang": "4 Al at 2.812, 8 Ti at 2.843", "bader_charge_e": -0.76}]}, "notes_on_the_results": {"doubts": ["For 15 of the structures r²SCAN's search found a state with moments on most atoms of an element, of up to 0.8 μB, and up to 2.7 meV an atom lower. The host isn't a magnet, so that was taken as the functional's error, and the state without spin is given."]}, "run_times": ["r²SCAN relaxation of the perfect crystal, in the DFT code (2 atoms): 26 s on 8 vCPUs (AMD EPYC).", "a search of paths of slip on the learned potential PET-MAD (12 atoms): 27 s on 16 vCPUs (AMD EPYC).", "r²SCAN single points of the perfect crystal, in the DFT code (20 atoms): 201 s on 8 vCPUs (AMD EPYC).", "r²SCAN relaxations and single points along a slip, in the DFT code, 4 runs (20 atoms): 707 to 8,798 s each on 16 vCPUs (AMD EPYC).", "PBEsol search for the perfect crystal's volume, in the DFT code (2 atoms): 9 s on 8 vCPUs (AMD EPYC).", "PBEsol single points on r²SCAN's structures, in the DFT code (20 atoms): 149 s on 16 vCPUs (AMD EPYC).", "RPBE search for the perfect crystal's volume, in the DFT code (2 atoms): 12 s on 8 vCPUs (AMD EPYC).", "RPBE single points on r²SCAN's structures, in the DFT code (20 atoms): 255 s on 16 vCPUs (AMD EPYC).", "LDA search for the perfect crystal's volume, in the DFT code (2 atoms): 6 s on 8 vCPUs (AMD EPYC).", "LDA single points on r²SCAN's structures, in the DFT code (20 atoms): 146 s on 16 vCPUs (AMD EPYC)."]}